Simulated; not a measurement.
{"formula": "Cs2ZrGe2O7", "space_group": "C2/c", "property": "effective masses", "method": {"name": "r²SCAN without spin–orbit coupling or phonons, as the bare bands' conductivity masses, averaged over each edge's carriers at 300 K", "program": "The DFT code and BoltzTraP2 26.3.1", "known_error": "We have no test on bands as narrow as its holes', whose masses depend strongly on the functional, and whose real carriers often hop as small polarons, while in our tests the electrons' masses of 12 semiconductors were 8% off HSE06's."}, "notes": ["A carrier's mass is the harmonic mean over directions.", "The distance to the next band is the least at one k-point, among the states within 0.1 eV of the edge.", "The remaining notes are on the crystal's structure and ground state.", "The gap in r²SCAN is typically 20 to 30% too narrow, by our tests."], "structure": {"cell": {"a": 10.17, "b": 5.84, "c": 13.755, "beta": 104.86}, "sites": [["Cs", "8f", 0.1479, 0.2266, 0.6805], ["Zr", "4c", 0.25, 0.25, 0], ["Ge", "8f", 0.0412, 0.2681, 0.3797], ["O", "4e", 0, 0.1902, 0.25], ["O", "8f", 0.1158, 0.2879, 0.0921], ["O", "8f", 0.1264, 0.4704, 0.8917], ["O", "8f", 0.1399, 0.036, 0.4342]], "relaxed_in": "r²SCAN", "starting_structure": "a guess, made by putting other elements into another crystal's structure, and relaxing or resizing it with learned potentials"}, "values": {"electron_mass_mₑ": 0.59, "electron_masses_by_direction_mₑ": {"at 2° from a": 0.47, "along b": 0.52, "at 2° from the normal to the ab plane": 1.0}, "electron_density_of_states_mass_mₑ": 0.59, "effective_density_of_conduction_states_at_300_K_per_cm3": 1.1e+19, "conduction_bottom_at": "Γ", "distance_to_the_next_conduction_band_eV": 0.16, "hole_mass_mₑ": 4.0, "hole_masses_by_direction_mₑ": {"at 3° from a": 2.1, "along b": 4.8, "at 3° from the normal to the ab plane": 15}, "hole_density_of_states_mass_mₑ": 4.9, "effective_density_of_valence_states_at_300_K_per_cm3": 2.7e+20, "valence_top_at": "Γ", "distance_to_the_next_valence_band_eV": 0.0}, "ground_state": {"method": "r²SCAN", "program": "dft", "energy_above_hull_meV_per_atom": 0, "magnetic_order": "none"}, "run_times": {"this_property": ["r²SCAN single point with band energies, 6 runs (24 atoms, 30 k-points): from 4 s (bands at 12 k-points) to 64 s (bands at 320 k-points) on 16 vCPUs, summing to 3.5 min.", "BoltzTraP2, band interpolation and Boltzmann transport (24 atoms, 12 bands, 417 irreducible k-points): 26 s on 4 vCPUs (AMD EPYC).", "Together these used 57 vCPU-minutes."]}}